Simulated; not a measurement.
{"formula": "CuIr2O6", "space_group": "P4_2/mnm", "property": "magnetic ground state among collinear orders", "method": {"name": "r²SCAN", "program": "dft", "known_error": "On oxides and halides that come out as metals without a U in our tests, it told rightly whether a magnet has a net moment or is an antiferromagnet in 25 of 44, and gave moments to 32 of 38 that have no magnetic order. Its competing phases and elements may have used one too. Put on one zero, their energies agreed within 0.13 meV per atom in nine of ten, but about one magnetic run in fifty ended in another state."}, "notes": ["The moments are spins alone, and a site's is that within a sphere whose radius is about 0.4 of its atom's shortest bond.", "A label such as O1 counts that element's sites, in the structure's order.", "The values with spin–orbit coupling rest on a further run, with no atom moved and the spins started along c. All the others leave it out.", "Without a U, r²SCAN can turn an insulating oxide or halide with moments into a metal.", "r²SCAN can give a metal moments that are too large, or that the real one lacks, and can choose the wrong order."], "caution": "Some of these results are doubtful; see the notes after them.", "structure": {"cell": {"a": 4.479, "c": 9.284}, "sites": [["Cu", "2a", 0, 0, 0], ["Ir", "4e", 0, 0, 0.3327], ["O", "4f", 0.3095, 0.3095, 0], ["O", "8j", 0.3028, 0.3028, 0.3314]], "relaxed_in": "r²SCAN", "starting_structure": "a guess, made by putting other elements into another crystal's structure, and relaxing or resizing it with learned potentials"}, "values": {"magnetic_order": "antiferromagnetic", "kind_of_order_is_decided_in_this_method": true, "net_moment_μB_per_formula_unit": 0.0, "site_moments_μB": {"Cu": [0.79, -0.79], "Ir": [0.14, -0.14], "O1": [0.08, -0.08], "O2": [0.13, -0.13, 0.09, -0.09]}, "with_spin_orbit": {"sizes_of_spin_moments_μB": {"Cu": 0.79}}, "without_it_on_the_same_k_points": {"sizes_of_spin_moments_μB": {"Cu": 0.79}}, "list_of_orders": [{"order": "spins opposed in all of the Cu–Cu pairs at 4.47 Å and half at 5.63 Å", "energy_meV_per_magnetic_atom": -29}, {"order": "the ground state's order (spins opposed in half of the Cu–Cu pairs at 4.47 Å and half at 5.63 Å)", "energy_meV_per_magnetic_atom": -23}, {"order": "spins opposed in none of the Cu–Cu pairs at 4.47 Å and all at 5.63 Å", "energy_meV_per_magnetic_atom": -12.5}, {"order": "parallel spins", "energy_meV_per_magnetic_atom": 0}]}, "ground_state": {"method": "r²SCAN", "program": "dft", "energy_above_hull_meV_per_atom": 0}, "notes_on_the_results": {"notes": ["By their coarse meshes of k-points, the list's energies can be several meV off.", "Spins are opposed in half of the Cu–Cu pairs at 4.48 Å and in half at 5.62 Å. The spins form alternating (101) layers, 4.0 Å apart.", "This is the lowest state found from 23 collinear starts. The list's distances and energies, per Cu, are from rougher runs with fewer k-points, on the structure relaxed from parallel spins. With the two compared states relaxed and with the full k-points, this state lies 28 meV per Cu below parallel spins. The order that is lowest in the list has no final run to set against this one, so the pattern of the opposed spins is in doubt. The list leaves out the state without moments, which lies at +108.", "In its magnetic order, a distortion strains the crystal by up to 0.4% and shifts atoms by up to 0.03 Å, which is averaged out in the structure that is given."]}}